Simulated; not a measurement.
{"formula": "Ra3CaPb2O6", "space_group": "P-3m1", "property": "Bader charges", "method": {"name": "r²SCAN, with Bader's analysis of the density", "program": "our DFT code", "known_error": "In our tests on over 100 crystals, our DFT code's and VASP's mean charges of an element differed by 0.01 e in the median, and by about 0.3 e at most, in perchlorates, where our DFT code's match a calculation with all the electrons."}, "notes": ["A Bader charge is not an oxidation state: in a salt it's usually smaller, and in an alloy it also counts how the atoms share the space.", "Our own script averages the atoms' charges, and gives any maximum of the density on a bond between two like atoms of a non-metal or metalloid to those atoms.", "The values leave out spin–orbit coupling.", "The remaining notes are on the crystal's structure and ground state.", "Nearly all the compounds of Ra from which the hull is built are copies of like elements' compounds, so a missing competing phase is likelier than usual.", "The gap in r²SCAN is typically 20 to 30% too narrow, by our tests."], "structure": {"cell": {"a": 6.288, "c": 7.229}, "sites": [["Ra", "1a", 0, 0, 0], ["Ra", "2d", "1/3", "2/3", 0.3831], ["Ca", "1b", 0, 0, 0.5], ["Pb", "2d", "1/3", "2/3", 0.8614], ["O", "6i", 0.1707, 0.8293, 0.6938]], "relaxed_in": "r²SCAN", "starting_structure": "a guess, made by putting other elements into another crystal's structure, with its cell estimated from like compounds, by learned potentials and a fit to DFT's volumes"}, "values": {"mean_charges_e": {"Ra": 1.57, "Ca": 1.57, "Pb": 0.98, "O": -1.37}, "mean_basin_volumes_Å3": {"Ra": 28.6, "Ca": 11.2, "Pb": 27.5, "O": 15.9}}, "ground_state": {"method": "r²SCAN", "program": "our DFT code", "energy_above_hull_meV_per_atom": 0, "magnetic_order": "none"}, "run_times": {"this_property": ["Our DFT code, r²SCAN single point with Bader charges (12 atoms, 144 k-points): 32 s on 4 vCPUs (Intel Xeon)."]}}